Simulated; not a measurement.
{"reaction": "Mo(EtCp)2 + CH3CH2I → Mo(C2H5)(EtCp)2I", "what": "Oxidative addition in the gas: the metal inserts into the C–I bond of CH3CH2I.", "abbreviations": {"EtCp": "ethylcyclopentadienyl, C7H9"}, "about": "One reaction of two uncharged molecules in the gas. The first is a precursor for atomic layer or chemical vapour deposition, a fragment of one or the product of its earlier exchanges, and the other a co-reactant, etchant, by-product or radical that it may meet. Such reactions run where doses overlap, and are only analogues of those on a surface. The reaction was listed by rule, so the same pair may react faster in another way, and its molecules may never have been made. Each is taken as a monomer, though some, such as BH3 and many of Al's, dimerise. Formulas show which atoms are joined, and no multiple bonds.", "method": {"program": "PySCF 2.15.1, in Gaussian basis sets with density fitting. Elements beyond Kr have scalar-relativistic core potentials, and lighter ones no relativity.", "search": "The learned potential OrbMol-v2 searched each molecule's shapes, conformers and spins. It sought the path from random guesses with the bonds half made, and by drawing the free molecules together, and followed each saddle down on both sides. Isomers of one complex are taken to interconvert freely.", "structures": "The lowest few forms of each molecule and the lowest path's saddles were relaxed in ωB97X-D3(BJ), in def2-TZVP with def2-SVP on C and H. So were that path's intermediates, and the reactants' complex and the deepest one where the potential binds them by over 34 kJ/mol, in one whole spin. That functional also gave the harmonic vibrations (by finite differences), the dipoles, the Mayer bond orders and the Hirshfeld charges, whose free atoms are spherical, spin-restricted Hartree–Fock ones.", "energies": "Single points on those structures in def2-TZVPD, with no counterpoise correction. ωB97M-V is the main method, and each molecule has the spin that is lowest in it. Open shells are unrestricted, and so is a singlet saddle, pair's complex or molecule with a partly filled d shell, where ωB97X-D3(BJ) finds that lower. Those states were tested for stability only in that functional, from which the others start. The d⁰ molecules of Cr, Ru and Os were tested too, unless a doubt says otherwise, but are taken as open shells only where all four functionals prefer that by 8 kJ/mol or more, since exact exchange favours it. Other singlet molecules are restricted and untested. r²SCAN has no exact exchange, and usually puts barriers too low. Spin–orbit coupling is left out, but for the levels of free O, OH and halogen atoms, which are from separate first-order PBE0 runs in our DFT code.", "thermal_terms": "Ideal gases at 1 bar, of rigid rotors with unscaled harmonic vibrations, each in one conformer. The entropy of modes under about 100 cm⁻¹ is damped by Grimme's formula. All the methods share these terms.", "rates": "Transition-state theory from the free reactants over each saddle, with Eckart's tunnelling. That is in series with their meeting, as hard spheres 5 Å across, and with the products' parting, by detailed balance with such a meeting (or for a single product, with its falling apart at kT/h). They're forward rates, in the limit of high pressure, with any complex in a steady state. An error of 10 kJ/mol changes one eightfold at 300 °C. The shared entropies' error can be tenfold too, and isn't in the spread."}, "known_errors": ["Against measurements on small molecules, ωB97M-V missed three of our five marks. Its reaction enthalpies are off by 7 kJ/mol on average (8%) in 27 cases with no transition metal, which passed, and by 20 (24%) in 14 with one, which missed. Its 16 rates of abstraction are off threefold on average, which passed. Its 12 other rates are off twentyfold, and their changes between like cases by 106%, which missed. The worst are its only two of transition metals: Ti(NMe2)4 with NH3 is ten million times too slow, for no known reason, and Fe(CO)4 with H2, which changes spin, 20,000 times too fast. Its 20 activation energies are off by 7 kJ/mol (42%), which missed. In that order CCSD(T), which lacks that Ti case, is off by 6%, 16%, elevenfold, eightfold and 21%. Four more cases have no calculated rate. Nearly all the rates are of silanes and germanes, and none is of Mo, W, Ru, Rh or Ir, nor of an exchange between centres, a silylation, an addition to an oxo or a transfer of O.", "In 47 random cases with a rate, most of them small, a separate search from other random starts gave one over ten times higher in 1 (2%), by 300,000 times, and over ten times lower in 2.", "DFT refines only the potential's lowest saddle for a stage, unless that fails. "], "molecules": {"Mo(EtCp)2": {"spin": "triplet", "other_spins_over_it_kJ_mol": {"singlet, as one determinant that mixes spins (⟨S²⟩ is 0.99 in ωB97M-V), so the pure spin's gap can be twice this": {"ωB97M-V": 29.4, "PW6B95-D3(BJ)": 28.2, "PBE0-D3(BJ)": 30.3, "r²SCAN-D4": 33.1}}, "charges_e": ["Mo +0.36"], "dipole_D": 1.06, "symmetry_number": 2}, "CH3CH2I": {"spin": "singlet", "reacting_bonds": ["C–I 2.13 Å, order 1.03"], "charges_e": ["C -0.08"], "dipole_D": 1.91, "symmetry_number": 1}, "Mo(C2H5)(EtCp)2I": {"spin": "singlet", "reacting_bonds": ["Mo–C 2.23 Å, order 0.94", "Mo–I 2.78 Å, order 0.96"], "charges_e": ["Mo +0.45"], "dipole_D": 6.27, "symmetry_number": 1}}, "the_parted_bond_in_the_product": "C–I 3.26 Å, order 0.00", "reaction_enthalpy_at_298_K_kJ_mol": {"ωB97M-V": -154.1, "PW6B95-D3(BJ)": -172.4, "PBE0-D3(BJ)": -155.1, "r²SCAN-D4": -159.5, "range": "18.3 kJ/mol, 11% of their mean size", "signs": "agree"}, "of_which_zero_point_kJ_mol": 14.6, "reaction_entropy_at_298_K_J_mol_K": -213.5, "ωB97M-V_reaction_free_energy_at_1_bar_kJ_mol": {"100 °C": -74.3, "200 °C": -52.9, "300 °C": -31.6, "400 °C": -10.4}, "paths": [{"whole_spin": "singlet", "tries": 224, "path": "The lowest found. A lower one may exist.", "stages": [{"saddle_between": "the reactants' complex and the product, by descents on the potential, whose saddle is like this one", "imaginary_mode_cm-1": "370i", "enthalpy_over_the_free_reactants_at_298_K_kJ_mol": {"ωB97M-V": 65.0, "PW6B95-D3(BJ)": 35.9, "PBE0-D3(BJ)": 45.3, "r²SCAN-D4": 33.9, "range": "31.1 kJ/mol, 69% of their mean size", "signs": "agree"}, "of_which_zero_point_kJ_mol": 3.0, "entropy_at_298_K_J_mol_K": -214.4, "parting": ["C–I 2.44 Å, order 0.75"], "forming": ["Mo–C 2.29 Å, order 0.64", "Mo–I 4.16 Å, order 0.16"], "other_bonds_between_the_two": ["Mo–H 1.77 Å, order 0.34"], "charge_on_the_first_reactants_atoms_e": 0.2, "structure_Å": "Mo 0.00 0.00 0.00; C -0.31 0.43 -3.81; H -0.74 0.14 -4.79; H -1.13 0.65 -3.11; H 0.26 1.36 -3.96; C 0.58 -0.69 -3.27; H 0.01 -1.63 -3.20; H 1.41 -0.89 -3.97; C 1.17 -0.39 -1.91; C 1.55 -1.35 -0.92; H 1.42 -2.43 -1.01; C 2.18 -0.68 0.19; H 2.59 -1.15 1.08; C 2.20 0.70 -0.12; H 2.62 1.48 0.51; C 1.56 0.87 -1.39; H 1.38 1.83 -1.88; C 0.65 -1.17 3.65; H 1.29 -1.69 4.38; H 1.25 -0.40 3.14; H -0.14 -0.66 4.22; C 0.06 -2.14 2.64; H -0.57 -2.89 3.16; H 0.86 -2.72 2.15; C -0.77 -1.48 1.57; C -1.54 -0.30 1.69; H -1.61 0.31 2.58; C -2.22 -0.08 0.44; H -2.87 0.77 0.21; C -1.91 -1.13 -0.46; H -2.32 -1.28 -1.45; C -1.01 -2.00 0.25; H -0.59 -2.92 -0.14; C -0.98 2.70 1.71; H -0.91 3.80 1.81; H -0.52 2.23 2.58; H -2.05 2.45 1.70; C -0.26 2.23 0.46; H 0.73 2.65 0.36; H -0.72 1.55 -0.47; I -1.13 3.83 -1.16"}]}, {"whole_spin": "triplet", "tries": 312, "path": "None was found, which doesn't show that the reaction is slow.", "lowest_complexes_found": [{"what": "the reactants' complex", "enthalpy_over_the_free_reactants_at_298_K_kJ_mol": {"ωB97M-V": -17.9, "PW6B95-D3(BJ)": -20.6, "PBE0-D3(BJ)": -16.6, "r²SCAN-D4": -12.0, "range": "8.6 kJ/mol, 51% of their mean size", "signs": "agree"}, "entropy_at_298_K_J_mol_K": -153.3, "parting": ["C–I 2.13 Å, order 1.03"], "forming": ["Mo–C 4.08 Å, order 0.00", "Mo–I 4.50 Å, order 0.02"], "charge_on_the_first_reactants_atoms_e": -0.03, "spin_on_them": 1.98}]}], "rates": {"whole_spin": "singlet", "caution": "Some of these results are doubtful; see the notes after them.", "°C": [100, 200, 300, 400], "log10_rate_constant_cm3_per_molecule_and_s": {"ωB97M-V": [-26.7, -24.7, -23.4, -22.4], "PW6B95-D3(BJ)": [-22.7, -21.5, -20.7, -20.1], "PBE0-D3(BJ)": [-24.0, -22.5, -21.6, -20.8], "r²SCAN-D4": [-22.4, -21.3, -20.5, -20.0], "range": [4.3, 3.4, 2.9, 2.4]}, "ωB97M-V_log10_chance_per_collision": [-17.1, -15.1, -13.8, -12.8], "ωB97M-V_limited_at_300_°C_by": "a saddle", "ωB97M-V_tunnelling_factor_at_the_highest_saddle": [1.1, 1.1, 1.0, 1.0], "notes_on_the_results": {"caution": ["The triplet path has no rate, and may lie lower, so the real rate may be far higher than the one given."]}}, "doubts": ["A single product has to lose its energy in collisions, so at a reactor's low pressure the rate can be far lower, or the product may fall apart in another way.", "Only side-on paths were sought, and none by attack on the carbon's back or by radicals.", "Some of these results are doubtful; see the notes after them."], "notes_on_the_results": {"doubts": ["The rate is the singlet path's, which the reactants in their lowest spins can reach only by a change of spin. That crossing wasn't calculated, and can make it far slower.", "The triplet path has no rate, and may lie lower, so the real rate may be far higher than the one given."]}, "run_times": ["search over shapes, conformers and spins, with the learned potential OrbMol-v2, 2 runs (33 to 41 atoms): 263 to 556 s each on 16 vCPUs (AMD EPYC, Intel Xeon).", "ωB97X-D3(BJ) relaxations and vibrations, and single points in four functionals, in PySCF (33 atoms): 12,511 s on 16 vCPUs (AMD EPYC).", "search over shapes, conformers and spins, with the learned potential OrbMol-v2 (8 atoms): 19 s on 4 vCPUs (AMD EPYC).", "ωB97X-D3(BJ) relaxations and vibrations, and single points in four functionals, in PySCF (8 atoms): 100 s on 4 vCPUs (AMD EPYC).", "ωB97X-D3(BJ) relaxations and vibrations, and single points in four functionals, in PySCF (41 atoms): 16,019 s on 32 vCPUs (AMD EPYC).", "search for a reaction's path, with the learned potential OrbMol-v2, 4 runs (41 atoms): 3,444 to 8,822 s each on 16 vCPUs (AMD EPYC).", "ωB97X-D3(BJ) saddle search and vibrations, and single points in four functionals, in PySCF (41 atoms): 9,694 s on 32 vCPUs (AMD EPYC).", "ωB97X-D3(BJ) relaxation of a complex, its vibrations, and single points in four functionals, in PySCF (41 atoms): 14,410 s on 32 vCPUs (AMD EPYC)."]}